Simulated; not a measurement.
{"material": "Pbca HfO₂(010) on P2/c InTaO₄(010)", "family": "junctions of semiconductors and insulators", "design": {"substrate": "InTaO4", "film": "HfO2 Pbca", "fit": 1}, "method": "One abrupt interface between two stoichiometric slabs in vacuum, at 0 K, with the film strained to the substrate. Indices are on the axes of each space group's standard setting. Each crystal was relaxed beforehand in r²SCAN+rVV10 in VASP. The learned potential PET-MAD ranked its faces and endings, and with D3 chose the arrangement, and but for magnetic metals and some other magnets set the film's thinning and inner displacements and each slab's far face, which DFT holds as they are. r²SCAN+rVV10 in our DFT code (PAW, 480 eV, dipole correction) relaxed up to 6 Å on each side of the interface, and the same atoms of each slab alone, for up to three pairs of endings. The values are those of the pair with the highest work of separation less the cost of its two cuts, which is the potential's less what the bare slabs gain in DFT. Band edges are those of the unstrained bulk crystals in HSE06, plus any spin–orbit shift from r²SCAN in VASP, lined up by the atoms' potentials in each slab's middle, and followed to the interface along any field there.", "check_against_measurements": {"summary": "The valence offsets were compared with published measurements on 103 pairs, whatever face was measured, and the conduction offsets on 40, many of them derived from measured gaps. They were 0.91 and 0.93 eV off (root mean square). Half of the valence offsets were within 0.38 eV, but 19 missed by over 1 eV, and the worst by 3.9 eV. Sorted afterwards, those with a face that is said to be made neutral by a partly filled plane, or with a warning of a field, did no better than predicting no change, and those with a gap of over 6 eV were about 1.2 eV off. The work and the dipole are unchecked. About a fifth of the library was added after this comparison: most of its magnets, ordered alloys and semimetals, every crystal of over 24 atoms, and those with Pr, Nd or a noble gas.", "properties": {"valence offset": {"bar": "missed, with a mean error in a change of 0.92 eV, against a bar of 0.35 and 1.76 for predicting no change", "least_change_taken_as_resolved": "0.95 eV"}, "conduction offset": {"bar": "missed, with a mean error in a change of 0.70 eV, against a bar of 0.35 and 1.42 for predicting no change", "least_change_taken_as_resolved": "0.95 eV"}}}, "warnings": ["Nothing tests how far the two crystals would react in time, or whether this interface could be grown. Other faces, endings or oxygen contents can give very different values."], "substrate": {"formula": "InTaO4", "space_group": "P2/c", "lattice_lengths_A": [4.837, 5.782, 5.162], "face": "(010)", "cells_in_the_ending": 1, "outer_planes_before_relaxing": "O₂, In at 0.3 Å, Ta at 1.2 Å, O₂ at 1.6 Å", "on_the_relaxed_bare_face": "each element's outermost atom lies at a depth of 0.0 Å for O, 0.5 Å for In and 1.1 Å for Ta", "hse06_gap_eV": 5.36, "r2scan_rvv10_gap_without_spin_orbit_coupling_eV": 4.31, "spin_orbit_coupling_included": true, "bare_ionisation_energy_eV": 8.05, "bare_electron_affinity_eV": 2.69}, "film": {"formula": "HfO2", "space_group": "Pbca", "lattice_lengths_A": [5.037, 9.968, 5.214], "face": "(010)", "cells_in_the_ending": 1, "outer_planes_before_relaxing": "O₂, Hf₂ at 0.9 Å, O₂ at 1.8 Å, O₂ at 2.3 Å", "on_the_relaxed_bare_face": "each element's outermost atom lies at a depth of 0.0 Å for O and 0.9 Å for Hf", "note": "The lattice lengths are the unstrained crystal's, and the bare levels the strained film's.", "hse06_gap_eV": 6.01, "r2scan_rvv10_gap_without_spin_orbit_coupling_eV": 4.88, "spin_orbit_coupling_included": true, "bare_ionisation_energy_eV": 8.33, "bare_electron_affinity_eV": 2.32}, "fit": "1 cell of HfO₂(010) on 1 of InTaO₄(010), with [100] along [100], in 25.0 Å² and 96 atoms; the film is strained by −0.6% and −4.3% in the plane and +1.9% along its normal", "values": {"valence_offset_eV": 0.48, "conduction_offset_eV": 1.13, "work_of_separation_J_per_m2": 2.85, "shortest_distance_across_A": 2.16, "interface_dipole_eV": 0.76, "alignment": "staggered (type II), with the lower conduction edge in InTaO₄ and the higher valence edge in HfO₂"}, "standard_errors": {}, "definitions": {"valence_offset_eV": "The film's valence edge less the substrate's.", "conduction_offset_eV": "The film's conduction edge less the substrate's.", "work_of_separation_J_per_m2": "The energy to part the interface into two relaxed slabs, with the film still strained.", "shortest_distance_across_A": "The shortest distance between an atom of the substrate and one of the film.", "interface_dipole_eV": "How far joining raises the film's levels against the substrate's, from where a common vacuum level puts them."}, "search": ["the learned potential PET-MAD, with D3's dispersion, relaxed 32 placings, and has a work of separation of 2.83 J/m² for this one", "InTaO₄ ends, before relaxing and in one cell of its face, in O₂, In at 0.3 Å, Ta at 1.2 Å, O₂ at 1.6 Å", "HfO₂ ends, before relaxing and in one cell of its face, in O₂, Hf₂ at 0.9 Å, O₂ at 1.8 Å, O₂ at 2.3 Å"], "other_endings": [], "bonding": "shortest distance across 2.16 Å (O–In, the film's atom first); contacts within 1.17 times their covalent radii and 0.7 Å of both atoms' shortest: O–In 8.0 per nm² at 2.16–2.20 Å, Hf–O 8.0 per nm² at 2.17–2.20 Å", "structure": {"cell_A": [[4.837, 0.0, 0.0], [0.12, 5.161, 0.0], [0.0, 0.0, 56.0]], "symbols": "O O In Ta O O O O Ta In O O O O In Ta O O O O Ta In O O O O In Ta O O O O Ta In O O O O In Ta O O O O Ta In O O O O Hf Hf O O O O Hf Hf O O O O Hf Hf O O O O Hf Hf O O O O Hf Hf O O O O Hf Hf O O O O Hf Hf O O O O Hf Hf O O", "substrate_atoms": 48, "positions_from_the_learned_potential_A": [[1.3, 2.28, 6.81], [3.59, 0.31, 6.81], [4.92, 3.88, 7.35], [2.45, 1.29, 7.93], [1.47, 4.89, 8.45], [3.54, 2.85, 8.45], [3.47, 0.31, 9.6], [1.43, 2.28, 9.59], [2.51, 3.87, 10.04], [4.87, 1.29, 10.85], [3.74, 3.09, 11.22], [1.27, 4.65, 11.22], [1.21, 2.07, 12.58], [3.69, 0.51, 12.58], [0.09, 3.87, 12.92], [2.45, 1.29, 13.78], [1.49, 4.84, 14.19], [3.53, 2.91, 14.19], [3.47, 0.33, 15.37], [1.43, 2.25, 15.37], [2.51, 3.87, 15.78], [0.03, 1.29, 16.64], [3.75, 3.09, 16.98], [1.27, 4.65, 16.98], [1.21, 2.07, 18.36], [3.69, 0.51, 18.36], [0.09, 3.87, 18.7], [2.45, 1.29, 19.56], [1.49, 4.84, 19.97], [3.53, 2.91, 19.97], [3.47, 0.33, 21.15], [1.43, 2.25, 21.15], [2.51, 3.87, 21.56], [0.03, 1.29, 22.42], [3.75, 3.09, 22.76], [1.27, 4.65, 22.76], [1.22, 2.08, 24.11], [3.69, 0.51, 24.12], [0.09, 3.87, 24.47], [2.45, 1.3, 25.3], [1.46, 4.88, 25.76], [3.56, 2.88, 25.77], [3.46, 0.29, 26.87], [1.41, 2.32, 26.83], [2.49, 3.89, 27.37], [0.04, 1.34, 28.03], [3.57, 2.98, 28.64], [1.28, 4.6, 28.6], [3.82, 3.06, 49.19], [1.41, 4.3, 49.16], [3.12, 4.67, 48.22], [0.67, 2.69, 48.23], [1.89, 1.2, 47.34], [4.31, 0.99, 47.34], [2.02, 3.67, 46.79], [4.44, 3.67, 46.79], [0.7, 0.01, 45.89], [3.17, 2.17, 45.89], [0.19, 1.77, 44.96], [2.58, 0.42, 44.96], [2.65, 2.99, 44.09], [0.26, 4.36, 44.09], [3.24, 4.79, 43.16], [0.77, 2.55, 43.16], [4.33, 1.15, 42.21], [1.91, 1.04, 42.2], [4.41, 3.62, 41.74], [1.99, 3.72, 41.76], [0.78, 5.14, 40.8], [3.13, 2.21, 40.8], [1.25, 1.77, 39.88], [3.64, 0.41, 39.88], [3.7, 2.99, 39.0], [1.31, 4.35, 39.0], [3.19, 4.79, 38.08], [0.72, 2.56, 38.08], [1.93, 1.14, 37.12], [4.35, 1.04, 37.14], [1.97, 3.62, 36.68], [4.39, 3.73, 36.66], [0.83, 5.14, 35.72], [3.18, 2.2, 35.72], [0.2, 1.78, 34.79], [2.59, 0.41, 34.8], [2.65, 3.0, 33.92], [0.26, 4.35, 33.93], [3.24, 4.78, 32.99], [0.77, 2.56, 32.98], [4.35, 1.13, 32.07], [1.94, 1.06, 32.04], [4.39, 3.61, 31.56], [1.98, 3.74, 31.6], [0.66, 0.01, 30.67], [3.1, 2.19, 30.6], [1.21, 1.82, 29.79], [3.74, 0.49, 29.69]], "relaxed_positions_A": [[1.3, 2.28, 6.81], [3.59, 0.31, 6.81], [4.92, 3.88, 7.35], [2.45, 1.29, 7.93], [1.47, 4.89, 8.45], [3.54, 2.85, 8.45], [3.47, 0.31, 9.6], [1.43, 2.28, 9.59], [2.51, 3.87, 10.04], [4.87, 1.29, 10.85], [3.74, 3.09, 11.22], [1.27, 4.65, 11.22], [1.21, 2.07, 12.58], [3.69, 0.51, 12.58], [0.09, 3.87, 12.92], [2.45, 1.29, 13.78], [1.49, 4.84, 14.19], [3.53, 2.91, 14.19], [3.47, 0.33, 15.37], [1.43, 2.25, 15.37], [2.51, 3.87, 15.78], [0.03, 1.29, 16.64], [3.75, 3.09, 16.98], [1.27, 4.65, 16.98], [1.21, 2.07, 18.36], [3.69, 0.51, 18.36], [0.09, 3.87, 18.7], [2.45, 1.29, 19.56], [1.49, 4.84, 19.97], [3.53, 2.91, 19.97], [3.47, 0.33, 21.15], [1.43, 2.25, 21.15], [2.51, 3.87, 21.56], [0.03, 1.29, 22.42], [3.75, 3.09, 22.76], [1.27, 4.65, 22.76], [1.22, 2.08, 24.1], [3.68, 0.51, 24.12], [0.09, 3.87, 24.49], [2.45, 1.3, 25.3], [1.46, 4.88, 25.77], [3.56, 2.88, 25.79], [3.46, 0.3, 26.88], [1.4, 2.32, 26.84], [2.49, 3.89, 27.38], [0.04, 1.34, 28.04], [3.56, 2.98, 28.65], [1.27, 4.59, 28.61], [3.81, 3.05, 49.2], [1.4, 4.29, 49.17], [3.11, 4.66, 48.23], [0.66, 2.68, 48.23], [1.88, 1.18, 47.34], [4.3, 0.98, 47.35], [2.01, 3.66, 46.8], [4.43, 3.66, 46.79], [0.69, 0.0, 45.9], [3.16, 2.15, 45.9], [0.18, 1.76, 44.96], [2.57, 0.41, 44.97], [2.64, 2.98, 44.09], [0.25, 4.35, 44.1], [3.23, 4.77, 43.16], [0.76, 2.54, 43.16], [4.32, 1.13, 42.22], [1.9, 1.03, 42.21], [4.4, 3.61, 41.75], [1.98, 3.71, 41.76], [0.77, 5.13, 40.81], [3.12, 2.2, 40.81], [1.24, 1.76, 39.88], [3.63, 0.4, 39.88], [3.69, 2.98, 39.01], [1.3, 4.34, 39.01], [3.18, 4.78, 38.08], [0.71, 2.55, 38.08], [1.92, 1.13, 37.13], [4.34, 1.03, 37.14], [1.96, 3.61, 36.68], [4.38, 3.72, 36.67], [0.82, 5.12, 35.73], [3.17, 2.19, 35.73], [0.21, 1.77, 34.81], [2.6, 0.39, 34.82], [2.66, 2.97, 33.92], [0.27, 4.35, 33.92], [3.23, 4.77, 33.01], [0.76, 2.54, 32.99], [4.33, 1.11, 32.08], [1.93, 1.05, 32.05], [4.39, 3.6, 31.56], [1.98, 3.73, 31.6], [0.65, -0.01, 30.68], [3.09, 2.18, 30.61], [1.2, 1.81, 29.8], [3.72, 0.47, 29.7]], "largest_force_eV_per_A": 0.013}, "run_times": ["structure search with the learned potential PET-MAD and D3 (96 atoms): 201 s on 16 vCPUs (AMD EPYC).", "r²SCAN+rVV10 potentials and edges of a bulk crystal in our DFT code, 2 runs (12 to 24 atoms): 5 to 12 s each on 16 vCPUs (AMD EPYC, Intel Xeon).", "HSE06 band edges of a bulk crystal in our DFT code (12 atoms): 8 s on 16 vCPUs (AMD EPYC).", "HSE06 band edges of a bulk crystal in our DFT code (24 atoms): 25 s on 60 vCPUs (AMD EPYC).", "r²SCAN+rVV10 relaxation of a slab in our DFT code, 3 runs (48 to 96 atoms): 35 to 541 s each on 16 vCPUs (AMD EPYC, Intel Xeon).", "r²SCAN+rVV10 single point of a slab in our DFT code, 3 runs (48 to 96 atoms): 32 to 162 s each on 16 vCPUs (AMD EPYC, Intel Xeon)."]}